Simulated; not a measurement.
{"series": "Adsorption of H2S on hydroxylated Al₂O₃, beyond DFT", "what_changes": "its form and face", "about": "These values are gathered from the members' own records, and the series may have further members that aren't given here. A pair of members is compared in the methods that have both. The methods disagree on it if two put it in opposite orders, each by more than any stated margin, and it's otherwise too close to tell if one is within that margin. Signs are counted likewise. A percentage is null where the mean size is within the margin. Agreement between methods doesn't show that they're right.", "quantities": [{"quantity": "adsorption energy, in eV", "methods_and_checks": ["Plane-wave PAW DFT, with one adsorbate in a periodic slab's cell. A learned potential proposed the poses, r²SCAN+rVV10 relaxed the best, and the other functionals took its lowest structure, which they relaxed again on metals and left as it was elsewhere, so another form may be lower in them. Each value is for the lowest structure found in which the adsorbate stays whole, counted from the clean slab and the free adsorbate, and is negative for binding. A member that reacted in every start, or in effect in its lowest structure, is missing. Reactions weren't searched for and no barrier was calculated, so a member with no remark on a lower product may be only metastable too. Members can also differ in their cell, as each one's coverage shows, and unlike surfaces in their slab's thickness and in how fully they're ended. The methods beyond DFT are single points on r²SCAN+rVV10's structures. The RPA takes the whole slab and PBEsol's orbitals, and rSE adds renormalised single excitations. A CCSD(T)-corrected value is RPA+rSE's on the slab, or failing that r²SCAN+rVV10's, plus CCSD(T)'s difference from it on a capped cluster."], "members": [{"member": "hydroxylated α-Al₂O₃(0001), with 15.3 bridging OH per nm²", "note": "0.7 per nm²; hydrogen-bonded; in r²SCAN+rVV10 its class is unchecked against measurements; in RPA+rSE its class is unchecked against measurements", "RPA+rSE": -0.37, "RPA": -0.26, "r²SCAN+rVV10": -0.44, "rev-vdW-DF2": -0.4, "RPBE-D3": -0.47, "HSE06-D3": -0.47, "ωB97M-V": -0.38}, {"member": "amorphous Al₂O₃ with 7.2 OH per nm²", "note": "0.9 per nm²; hydrogen-bonded; counted from a metastable form of the clean slab; in r²SCAN+rVV10 its class is unchecked against measurements; in RPA+rSE its class is unchecked against measurements", "RPA+rSE": -0.55, "RPA": -0.41, "r²SCAN+rVV10": -0.62, "rev-vdW-DF2": -0.59, "RPBE-D3": -0.6, "HSE06-D3": -0.65, "ωB97M-V": -0.53}], "agreement": {"margin": 0.05, "all methods": {"on_each_member's_sign": {"agree": 2, "disagree": 0}, "on_each_pair's_order": {"agree": 1, "disagree": 0}}, "RPA against RPA+rSE": {"on_each_member's_sign": {"agree": 2, "disagree": 0}, "on_each_pair's_order": {"agree": 1, "disagree": 0}, "mean_difference": 0.125, "mean_absolute_difference_as_percent_of_the_mean_size": 27.2, "mean_absolute_difference_in_changes_between_members_as_percent_of_their_mean_size": 16.7}, "r²SCAN+rVV10 against RPA+rSE": {"on_each_member's_sign": {"agree": 2, "disagree": 0}, "on_each_pair's_order": {"agree": 1, "disagree": 0}, "mean_difference": -0.07, "mean_absolute_difference_as_percent_of_the_mean_size": 15.2, "mean_absolute_difference_in_changes_between_members_as_percent_of_their_mean_size": 0.0}, "rev-vdW-DF2 against RPA+rSE": {"on_each_member's_sign": {"agree": 2, "disagree": 0}, "on_each_pair's_order": {"agree": 1, "disagree": 0}, "mean_difference": -0.035, "mean_absolute_difference_as_percent_of_the_mean_size": 7.6, "mean_absolute_difference_in_changes_between_members_as_percent_of_their_mean_size": 5.6}, "RPBE-D3 against RPA+rSE": {"on_each_member's_sign": {"agree": 2, "disagree": 0}, "on_each_pair's_order": {"agree": 1, "disagree": 0}, "mean_difference": -0.075, "mean_absolute_difference_as_percent_of_the_mean_size": 16.3, "mean_absolute_difference_in_changes_between_members_as_percent_of_their_mean_size": 27.8}, "HSE06-D3 against RPA+rSE": {"on_each_member's_sign": {"agree": 2, "disagree": 0}, "on_each_pair's_order": {"agree": 1, "disagree": 0}, "mean_difference": -0.1, "mean_absolute_difference_as_percent_of_the_mean_size": 21.7, "mean_absolute_difference_in_changes_between_members_as_percent_of_their_mean_size": 0.0}, "ωB97M-V against RPA+rSE": {"on_each_member's_sign": {"agree": 2, "disagree": 0}, "on_each_pair's_order": {"agree": 1, "disagree": 0}, "mean_difference": 0.005, "mean_absolute_difference_as_percent_of_the_mean_size": 3.3, "mean_absolute_difference_in_changes_between_members_as_percent_of_their_mean_size": 16.7}}}]}